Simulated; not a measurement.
{"formula": "Fr4OsO6", "space_group": "R-3c", "property": "relaxed structure and formation energy", "method": {"name": "r²SCAN", "program": "dft", "known_error": "On oxides and halides in our tests, it missed measured formation enthalpies by 0.07 eV per atom and volumes by 1% on average."}, "notes": ["A learned potential took the relaxation's first steps, and DFT finished it. No distortion of lower symmetry was looked for, except any that an order of spins or orbitals brings, so the crystal may be unstable against one.", "The values with spin–orbit coupling rest on a further run, with no atom moved. All the others leave it out.", "The hull is built from a list of measured and predicted phases of these elements, in the same method. Most of those were relaxed by a learned potential and then loosely by DFT, which in a few left the potential's cell as it was.", "A label such as Fr1 counts that element's sites, in the structure's order.", "The formation energy is relative to bcc Fr (a calculated form, as the solid has never been made), hcp Os and O₂ molecules.", "Our list of phases has no other structure of this formula, so none was compared.", "Nearly all the compounds of Fr from which the hull is built are copies of like elements' compounds, so a missing competing phase is likelier than usual.", "Francium has no stable isotope, so this crystal is radioactive.", "The gap in r²SCAN is typically 20 to 30% too narrow, by our tests.", "With spin–orbit coupling a gap in r²SCAN is usually too narrow, so it needn't be nearer the real one than the gap without."], "structure": {"cell": {"a": 11.198, "c": 14.56}, "sites": [["Fr", "6a", 0, 0, 0.25], ["Fr", "18e", 0.3621, 0, 0.25], ["Os", "6b", 0, 0, 0], ["O", "36f", 0.0106, 0.1408, 0.4261]], "relaxed_in": "r²SCAN", "before_relaxation": {"source": "a guess, made by putting other elements into another crystal's structure, with its cell estimated from like compounds, by learned potentials and a fit to DFT's volumes", "space_group": "R-3c", "cell": {"a": 11.264, "c": 14.571}, "sites": [["Fr", "6a", 0, 0, 0.25], ["Fr", "18e", 0.3608, 0, 0.25], ["Os", "6b", 0, 0, 0], ["O", "36f", 0.0124, 0.1436, 0.4246]]}}, "values": {"formation_energy_eV_per_atom": -1.473, "energy_above_hull_meV_per_atom": 0, "band_gap_eV": 1.87, "gap_is_direct": true, "least_direct_gap_eV": 1.87, "density_g_per_cm3": 7.42, "volume_Å3_per_atom": 23.96, "magnetic_order": "none", "formation_energy_with_spin_orbit_eV_per_atom": -1.479, "band_gap_with_spin_orbit_eV": 1.68, "least_direct_gap_with_spin_orbit_eV": 1.68, "dimensions_of_bonding": 3, "is_polar": false, "nearest_neighbours_Å": {"Os–O": 1.86, "Fr–O": 2.98}, "neighbours": {"Fr1": "6 O at 2.98 Å", "Fr2": "8 O (6 at 3.08 to 3.13 and 2 at 3.61 Å)", "Os": "6 O at 1.86 Å [OsO₆ octahedron]", "O": "1 Os at 1.86 Å and 5 Fr (4 at 2.98 to 3.13 and 1 at 3.61 Å)"}, "shortest_distances_of_other_pairs_Å": {"Fr–Os": 3.64}, "lowest_mixture_of_other_formulas": [{"formula": "Fr3OsO5", "space_group": "P3_121", "share_of_atoms": 0.818, "formation_energy_eV_per_atom": -1.511, "structure_is_by_analogy": true}, {"formula": "Fr2O2", "space_group": "Immm", "share_of_atoms": 0.182, "formation_energy_eV_per_atom": -1.041, "structure_is_by_analogy": true}], "energy_above_that_mixture_meV_per_atom": -47}, "notes_on_the_results": {"notes": ["The relaxed crystal is itself among the listed phases, one built by analogy with a form of Cs₄OsO₆.", "No moments survive from a start with parallel spins.", "The band gap is direct, at Γ."]}, "run_times": {"relaxation_and_ground_state": ["The learned potential PET-MAD, first guess at the structure, which DFT may not use (22 atoms): 10 s on 4 vCPUs (Intel Xeon).", "r²SCAN single point, 2 runs (22 atoms, 3×3×3 k-mesh): 53 s and 2.1 min (spin-polarised) on 4 vCPUs (Intel Xeon).", "r²SCAN single point (22 atoms, 108 k-points): 19 s on 16 vCPUs (Intel Xeon).", "r²SCAN relaxation (22 atoms, 3×3×3 k-mesh, 6 steps): 62 s on 16 vCPUs (Intel Xeon).", "r²SCAN single point with band energies (22 atoms, 3×3×3 k-mesh, bands at 27 k-points): 22 s on 16 vCPUs (Intel Xeon).", "r²SCAN single point with band energies (22 atoms, 3×3×3 k-mesh, bands at 3 k-points): 60 s on 4 vCPUs (Intel Xeon).", "r²SCAN+SOC single point with band energies, 2 runs (22 atoms, 3×3×3 k-mesh): 3.1 min (bands at 8 k-points) and 16 min (with a search for the band edges over many further k-points) on 16 vCPUs (Intel Xeon).", "Together these used 5.8 vCPU-hours."]}}